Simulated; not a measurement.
{"property": "binding of a point defect to a dislocation", "host": "Mo", "host_structure": "bcc", "dislocation": "1/2⟨111⟩ edge dislocation", "burgers_vector": "1/2⟨111⟩, 2.71 Å long", "line": "⟨112⟩", "glide_plane": "{110}", "defect": "Mo vacancy", "series": ["Substitutes for Mo, and its vacancy, at the 1/2⟨111⟩ edge dislocation in Mo, by defect", "Mo vacancy at the dislocations of Mo, by dislocation", "A vacancy at the 1/2⟨111⟩ edge dislocation in bcc elements, by host"], "definition": "The defect's energy in the perfect crystal less that at its best place found at the core, each over the same cell without it, so that a positive value means attraction. The defect is defined by the atoms added and removed, and may take any shape.", "cell": "A periodic cell of 609 atoms, 7.7 Å long along the line, has two straight dislocations of opposite sign. Each lies 24 Å from the nearest other, and the cell was strained to cancel its mean normal stresses across the line, which leaves shear stresses of up to 0.1 GPa. One dislocation takes the defect.", "method": "Plane-wave PAW DFT in our DFT code, at 0 K, with no vibrations or spin–orbit coupling. Every run has a cutoff of 330 eV (the middle of its fade, and below the program's default for many elements) and Gaussian smearing of 0.25 eV. PBEsol relaxed the structures, at its own lattice. The values in r²SCAN and RPBE are single points on those, scaled to each one's own volume. Each supercell's energy follows our DFT code's search for lower electronic states, magnetic ones included. The reference is a perfect supercell of 216 atoms with the same length along the line. Forces are under 0.02 eV/Å, with the atoms over 11 Å across the line from the defect held, on a 1×1×2 k-mesh that is shifted by a quarter step. Half-shifted meshes of 2×2×8 and 3×3×8 in the two cells, run from the same moments with no new search, change PBEsol's binding by +0.13 eV, which is added to each method's value. They also decide between places within 0.08 eV.", "search": "At the core the learned potential PET-MAD made 48 relaxations, from unlike sites and from random leaps. DFT relaxed 4 structures: the lowest of those and some sites picked for their strain or bonding. The perfect crystal was searched likewise, with 1 in DFT.", "known_errors": "This kind of calculation narrowly missed its check against measurements. r²SCAN gave 9 of 13 bindings within a factor of 1.5 (median error 18%), while H in Al, N in Fe, O in Ta and Ag in Al were 36 to 70% too weak. Differences between like cases had 13 of 16 signs right, but a median error of 53%, where 50% was allowed. That covers only the hosts Al, Fe, Ni, Cu, Ag, Ta and W. In a test with embedded-atom potentials, this cell bound a vacancy 6% more strongly in W and 2% more strongly in Fe than a cell over twice as wide. In 5 DFT repeats, a line at least half as long again changed the binding by 0.015 eV (3%) on average. In 11 random cases, a search twice as wide and from another seed changed none by over 0.03 eV (3%). On nine bindings in Al, Cu, Mo and W, eight of them in smaller cells, r²SCAN in VASP differed by 0.012 eV (2%) on average, and by at most 0.035 eV (9%). On 27 in Al, Nb and Ta it differed by 0.029 eV (4%) on average, and most for Fe, whose moments differed too: by 0.12 eV (14%) in Ta, and by 0.23 eV in Nb, where our DFT code found no binding. In 58 tests of r²SCAN, PBEsol and RPBE on small cells, these settings gave forces within 0.5% of those at 600 eV with the default cores.", "binding_energy_eV": {"PBEsol": 2.09, "r²SCAN": 2.14, "RPBE": 1.92}, "agreement": "All find attraction. They span 0.22 eV, or 11% of their mean size.", "by_place": {"about": "PBEsol's binding at each unlike place that it relaxed, on the relaxations' mesh, plus the finer meshes' change of the best place's binding. So the other rows can be 0.1 eV off. A vacancy that hopped has no volume here.", "columns": ["x from the core's middle (Å)", "y", "the clean site's volume (% over the crystal's)", "nearest atoms", "binding (eV)"], "rows": [[-0.2, -0.6, null, "10 Mo at 2.12–3.01 Å from the defect's middle", 2.09], [0.6, -0.6, null, "10 Mo at 2.05–3.03 Å from the defect's middle", 2.06], [-1.8, -0.6, -2.7, "9 Mo at 1.87–2.96 Å from the defect's middle", 1.87], [-4.7, -13.9, 0.0, "14 Mo at 2.67–3.11 Å from the defect's middle", -0.02, "between the dislocations"]]}, "structures_in_PBEsol": {"about": "Of the main states. Atoms are given in Å from the middle of the defect, with z along the line, and at the core y normal to {110}. The crystal's nearest neighbours are 2.71 Å apart.", "clean_core": {"atoms_unlike_the_crystal's_by_common_neighbour_analysis_in_7.67_ang_of_line": {"other": 12}}, "at_the_core": {"ang_from_the_core's_middle": 0.7, "side": "the extra half-plane's (compressed)", "nearest_atoms": "10 Mo at 2.12–3.01 Å from the defect's middle", "moment_added_to_the_cell_muB": 0.0, "atoms": ["Mo 2.11 0.16 0.06", "Mo -2.15 0.18 -0.04", "Mo 0.50 2.27 1.25", "Mo -0.57 2.28 -1.24", "Mo 0.75 0.01 2.55", "Mo -0.77 0.01 -2.55", "Mo 0.84 -2.20 -1.26", "Mo -0.86 -2.19 1.27", "Mo 1.61 0.02 -2.52", "Mo -1.63 0.04 2.54", "Mo -1.70 -2.18 -1.26", "Mo 1.68 -2.19 1.27", "Mo 2.63 2.40 -1.22", "Mo -2.67 2.41 1.24"]}, "in_the_perfect_crystal": {"nearest_atoms": "14 Mo at 2.68–3.11 Å from the defect's middle", "ang_off_its_site": 0.0, "host_atoms_that_moved_over_0.3_bonds": 0, "moment_added_to_the_cell_muB": 0.0, "atoms": ["Mo -0.89 0.00 -2.53", "Mo 0.89 -2.19 -1.27", "Mo -2.69 0.00 0.00", "Mo -0.89 2.19 1.27", "Mo 2.69 0.00 0.01", "Mo 0.89 0.00 2.54", "Mo -0.89 -2.20 1.28", "Mo 0.90 2.20 -1.27", "Mo -1.78 -2.19 -1.26", "Mo 1.78 2.19 1.26", "Mo -1.78 2.19 -1.27", "Mo 1.78 -2.19 1.27", "Mo 1.78 0.00 -2.54", "Mo -1.78 0.00 2.55"]}}, "run_times": ["PBEsol relaxation of the host alone in the dipole's cell, with a search for lower electronic states, in our DFT code (609 atoms): 185 s on one H200.", "a search of a defect's sites and shapes, with the learned potential PET-MAD, 2 runs (216 to 609 atoms): 49 to 130 s each on 16 vCPUs (Intel Xeon).", "PBEsol relaxation of the defect in the dipole's cell, with a search for lower electronic states, in our DFT code, 4 runs (608 atoms): 157 to 173 s each on one H200.", "PBEsol single point of the host alone in the dipole's cell, on a finer mesh, in our DFT code (609 atoms): 98 s on one H100.", "PBEsol single point of the defect in the dipole's cell, on a finer mesh, in our DFT code, 2 runs (608 atoms): 82 to 97 s each on one H200.", "r²SCAN single point of the defect in the dipole's cell, with a search for lower electronic states, in our DFT code (608 atoms): 335 s on one H200.", "r²SCAN single point of the host alone in the dipole's cell, with a search for lower electronic states, in our DFT code (609 atoms): 339 s on one H100.", "RPBE single point of the defect in the dipole's cell, with a search for lower electronic states, in our DFT code (608 atoms): 144 s on one H200.", "RPBE single point of the host alone in the dipole's cell, with a search for lower electronic states, in our DFT code (609 atoms): 151 s on one H200.", "PBEsol relaxation of the host alone in the perfect supercell, with a search for lower electronic states, in our DFT code (216 atoms): 730 s on 16 vCPUs (AMD EPYC).", "PBEsol relaxation of the defect in the perfect supercell, with a search for lower electronic states, in our DFT code (215 atoms): 868 s on 16 vCPUs (AMD EPYC).", "PBEsol single point of the host alone in the perfect supercell, on a finer mesh, in our DFT code (216 atoms): 25 s on one H200.", "PBEsol single point of the defect in the perfect supercell, on a finer mesh, in our DFT code (215 atoms): 27 s on one H200.", "r²SCAN single point of the defect in the perfect supercell, with a search for lower electronic states, in our DFT code (215 atoms): 1,335 s on 16 vCPUs (AMD EPYC).", "r²SCAN single point of the host alone in the perfect supercell, with a search for lower electronic states, in our DFT code (216 atoms): 1,361 s on 16 vCPUs (AMD EPYC).", "RPBE single point of the defect in the perfect supercell, with a search for lower electronic states, in our DFT code (215 atoms): 748 s on 16 vCPUs (AMD EPYC).", "RPBE single point of the host alone in the perfect supercell, with a search for lower electronic states, in our DFT code (216 atoms): 723 s on 16 vCPUs (AMD EPYC)."]}